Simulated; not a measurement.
{"material": "amorphous Al₄₈Si₄₀Sc₆Ti₆ oxynitride with 30% N", "family": "silicate, aluminate and oxynitride glasses", "design": {"Al": 48, "Mg": 0, "Sr": 0, "La": 0, "Y": 0, "Sc": 6, "Ta": 0, "Ti": 6, "nitrogen": 30}, "nominal_atomic_percent": {"Al": 19.17, "Si": 15.97, "Sc": 2.4, "Ti": 2.4, "O": 42.05, "N": 18.02}, "method": "One small cell of this glass, which a learned potential quenched from the melt. r²SCAN in the DFT code relaxed the atoms without spin, in a cell whose volume the potential had set, and HSE06 was run on the result. A gap lies between a cell's highest filled and lowest empty levels at Γ, so tail and defect states count. The formation energy is from the elements' crystals and O₂ and N₂ molecules, with no correction. The quench is many orders of magnitude faster than any real melt's, and the glass has no hydrogen or pores, so a deposited film may be denser or lighter. This composition may crystallise, unmix or lose nitrogen when it is really melted.", "check_against_measurements": "None of these values has been checked against measurements.", "atoms_in_the_cell": {"Al": 15, "N": 15, "O": 33, "Sc": 2, "Si": 13, "Ti": 2}, "shows_crystalline_order": false, "formation_energy_ev_per_atom": -2.451, "r2scan_gap_ev": 2.521, "hse06_gap_ev": 3.71, "relaxation": {"converged": true, "steps": 8, "energy_change_ev": -0.13, "largest_force_left_ev_per_angstrom": 0.029}, "structure_from_the_learned_potential": {"cubic_cell_side_angstrom": 9.886, "positions_angstrom": {"Al": [[7.811, 4.561, 0.465], [0.909, 9.564, 9.655], [2.769, 8.356, 1.138], [0.493, 5.3, 3.942], [4.615, 6.698, 8.874], [0.92, 9.566, 5.659], [8.424, 1.681, 8.509], [9.857, 7.159, 1.339], [0.417, 9.643, 3.004], [7.75, 0.037, 1.269], [7.964, 7.33, 3.213], [6.243, 9.188, 8.87], [1.178, 1.646, 7.678], [9.742, 6.479, 8.706], [2.656, 5.272, 1.684]], "N": [[4.85, 9.836, 7.843], [1.952, 0.078, 7.095], [0.003, 0.949, 4.444], [6.306, 4.843, 6.775], [2.978, 5.01, 6.056], [7.046, 2.959, 4.555], [4.706, 2.782, 6.195], [8.822, 8.702, 2.232], [3.805, 5.098, 8.659], [3.405, 7.449, 7.64], [6.307, 6.917, 2.441], [8.489, 6.469, 7.455], [3.966, 8.909, 2.48], [5.051, 4.893, 4.204], [2.382, 2.96, 7.906]], "O": [[2.028, 2.514, 5.384], [5.156, 2.274, 2.665], [4.437, 2.665, 9.693], [1.358, 9.479, 1.518], [7.768, 7.13, 4.901], [7.839, 3.082, 9.431], [7.644, 1.553, 2.138], [4.378, 5.199, 1.709], [0.328, 6.153, 5.406], [2.306, 5.259, 3.467], [0.164, 3.614, 3.833], [9.118, 5.741, 0.341], [6.964, 1.867, 7.303], [7.738, 0.207, 9.304], [6.579, 5.279, 9.28], [9.433, 1.902, 6.958], [1.994, 1.859, 2.856], [1.813, 6.813, 1.341], [3.695, 7.233, 4.569], [6.879, 4.223, 2.093], [6.172, 9.139, 0.872], [1.253, 5.749, 8.115], [2.359, 3.77, 0.784], [6.934, 0.277, 5.341], [0.1, 8.014, 9.567], [1.775, 8.963, 4.153], [0.272, 1.218, 9.201], [4.343, 7.505, 0.506], [9.522, 8.578, 6.18], [4.158, 9.828, 5.075], [9.385, 6.238, 2.826], [2.689, 9.305, 9.464], [6.166, 7.445, 8.298]], "Sc": [[5.913, 3.372, 8.3], [3.567, 1.935, 1.67]], "Si": [[6.95, 6.008, 7.778], [5.851, 3.93, 5.427], [5.282, 8.082, 1.754], [3.449, 8.77, 4.093], [3.058, 3.302, 6.375], [5.656, 5.347, 2.652], [3.173, 3.646, 9.223], [8.993, 7.074, 5.955], [2.714, 5.912, 7.51], [6.714, 2.628, 2.89], [3.235, 9.126, 7.852], [1.044, 2.304, 4.091], [3.527, 5.634, 4.598]], "Ti": [[5.352, 0.826, 6.226], [8.151, 1.592, 5.487]]}}, "structure_relaxed_by_dft": {"cubic_cell_side_angstrom": 9.886, "positions_angstrom": {"Al": [[7.814, 4.538, 0.438], [0.925, 9.566, 9.625], [2.78, 8.375, 1.145], [0.513, 5.323, 3.976], [4.592, 6.704, 8.861], [0.904, 9.585, 5.66], [8.427, 1.662, 8.489], [9.855, 7.155, 1.331], [0.421, 9.644, 2.998], [7.745, 0.033, 1.265], [7.974, 7.331, 3.223], [6.234, 9.183, 8.863], [1.161, 1.659, 7.673], [9.746, 6.472, 8.699], [2.66, 5.295, 1.682]], "N": [[4.847, 9.858, 7.835], [1.907, 0.059, 7.127], [0.005, 0.953, 4.43], [6.321, 4.823, 6.773], [2.977, 4.998, 6.055], [7.045, 2.955, 4.554], [4.71, 2.781, 6.205], [8.821, 8.703, 2.226], [3.818, 5.094, 8.645], [3.375, 7.456, 7.653], [6.324, 6.9, 2.432], [8.493, 6.494, 7.449], [3.974, 8.863, 2.509], [5.06, 4.894, 4.195], [2.371, 2.965, 7.92]], "O": [[2.031, 2.485, 5.413], [5.148, 2.26, 2.666], [4.41, 2.663, 9.711], [1.356, 9.492, 1.51], [7.76, 7.096, 4.899], [7.831, 3.05, 9.419], [7.641, 1.549, 2.149], [4.381, 5.201, 1.696], [0.36, 6.229, 5.405], [2.318, 5.287, 3.463], [0.18, 3.635, 3.878], [9.117, 5.729, 0.339], [6.968, 1.823, 7.261], [7.737, 0.188, 9.295], [6.606, 5.257, 9.249], [9.412, 1.877, 6.951], [2.02, 1.903, 2.876], [1.823, 6.828, 1.327], [3.704, 7.23, 4.626], [6.873, 4.209, 2.087], [6.16, 9.141, 0.885], [1.253, 5.723, 8.128], [2.348, 3.787, 0.79], [6.952, 0.261, 5.329], [0.12, 8.008, 9.562], [1.776, 8.951, 4.162], [0.264, 1.227, 9.208], [4.34, 7.502, 0.504], [9.486, 8.616, 6.158], [4.159, 9.819, 5.096], [9.408, 6.247, 2.832], [2.72, 9.342, 9.476], [6.146, 7.436, 8.285]], "Sc": [[5.92, 3.364, 8.266], [3.553, 2.023, 1.666]], "Si": [[6.963, 6.003, 7.768], [5.845, 3.929, 5.424], [5.279, 8.053, 1.753], [3.445, 8.752, 4.118], [3.059, 3.293, 6.391], [5.657, 5.338, 2.64], [3.171, 3.658, 9.231], [8.991, 7.099, 5.946], [2.706, 5.902, 7.514], [6.7, 2.623, 2.893], [3.222, 9.137, 7.846], [1.056, 2.312, 4.108], [3.537, 5.631, 4.606]], "Ti": [[5.353, 0.832, 6.219], [8.125, 1.577, 5.478]]}}, "run_times": ["a learned potential's quench at 7 K/ps in LAMMPS, 4 melts to a run, 4 runs (398 to 401 atoms): 3,874 to 4,822 s each on 4 vCPUs (AMD EPYC).", "a learned potential's quench of 6 small cells in LAMMPS (80 atoms): 487 s on 4 vCPUs (AMD EPYC).", "r²SCAN relaxation, 6 runs (78 to 80 atoms): 41 to 81 s each on 16 vCPUs (AMD EPYC, Intel Xeon).", "r²SCAN single point, 6 runs (78 to 80 atoms): 5 to 22 s each on 16 vCPUs (AMD EPYC, Intel Xeon).", "HSE06 single point, 6 runs (78 to 80 atoms): 16 to 35 s each on 16 vCPUs (AMD EPYC, Intel Xeon)."]}